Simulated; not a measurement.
{"title": "A molecule breaks one of a surface atom's bonds (the etchant: H₂O; the proton's relay: none; the surface: Si(111), with one Cl on each top Si atom; the site: 1; the bond: to *Si (a back bond); the atom's end groups: Cl₂; the atom's bonds to the solid: 2; the earlier steps: 1 × Cl₂)", "sort": "a molecule breaks one of a surface atom's bonds", "series": [{"series": "A molecule breaks one of a surface atom's bonds (the proton's relay: none; the surface: Si(111), with one Cl on each top Si atom; the site: 1; the bond: to *Si (a back bond); the atom's end groups: Cl₂; the atom's bonds to the solid: 2; the earlier steps: 1 × Cl₂)", "what_changes": "the etchant", "here": "H₂O"}, {"series": "A molecule breaks one of a surface atom's bonds (the etchant: H₂O; the proton's relay: none; the atom's end groups: Cl₂; the atom's bonds to the solid: 2; the earlier steps: 1 × Cl₂; the kind of bond: one to the solid)", "what_changes": "the surface and its site", "here": "Si(111), with one Cl on each top Si atom; site 1; (*Si)₂SiCl₂; bond to *Si (a back bond)"}, {"series": "A molecule breaks one of a surface atom's bonds (the etchant: H₂O; the proton's relay: none; the surface: Si(111), with one Cl on each top Si atom; the site: 1; the atom's end groups at first: Cl; the kind of bond: one to the solid; the earlier steps' gas: Cl₂)", "what_changes": "the number of earlier steps on that atom", "here": "1, (*Si)₂SiCl₂, bond to *Si (a back bond)"}, {"series": "A molecule breaks one of a surface atom's bonds (the etchant: H₂O; the proton's relay: none; the surface: Si(111), with one X on each top Si atom; the site: 1; the bond: to *Si (a back bond); the atom's end groups: X₂; the atom's bonds to the solid: 2; the earlier steps: 1 × X₂)", "what_changes": "the halogen X", "here": "Cl"}], "method": "The structures were to be converged with r²SCAN+rVV10 on a slab, in VASP 6.6.1, after any search for them with a learned potential.", "no_result": "The step wasn't searched, since the product of the earlier step (*Si)₃SiCl + Cl₂(g) → (*Si)₂SiCl₂ + *SiCl rearranged as it relaxed. ", "run_times": ["search for the lowest product with the learned potential PET-MAD and D3(BJ), 2 runs (74 atoms): 162 to 206 s each on 16 vCPUs (AMD EPYC).", "r²SCAN+rVV10 relaxation in VASP, with the learned potential PET-MAD choosing the steps (72 atoms): 556 s on 16 vCPUs (AMD EPYC).", "r²SCAN+rVV10 single point in VASP, after a rough start in RPBE, 5 runs (72 to 74 atoms): 278 to 555 s each on 32 vCPUs (AMD EPYC, Intel Xeon).", "r²SCAN+rVV10 relaxation of a molecule in VASP, with the learned potential PET-MAD choosing the steps (2 atoms): 92 s on 8 vCPUs (AMD EPYC).", "r²SCAN+rVV10 single point of a molecule in VASP, after a rough start in RPBE (2 atoms): 130 s on 8 vCPUs (AMD EPYC).", "r²SCAN+rVV10 relaxation in VASP, with the learned potential PET-MAD choosing the steps, 4 runs (74 atoms): 327 to 717 s each on 32 vCPUs (AMD EPYC, Intel Xeon)."]}